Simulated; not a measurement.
{"material": "Pm-3m ThTe(110) on P-4m2 Ga₂AsP(100) [zincblende (110)]", "family": "metals on semiconductors and insulators", "design": {"substrate": "Ga2AsP", "film": "ThTe", "fit": 1}, "method": "One abrupt interface between two stoichiometric slabs in vacuum, at 0 K, with the film strained to the substrate. Indices are on the axes of each space group's standard setting. Each crystal was relaxed beforehand in r²SCAN+rVV10 in VASP. The learned potential PET-MAD ranked its faces and endings, and with D3 chose the arrangement, and but for magnetic metals and some other magnets set the film's thinning and inner displacements and each slab's far face, which DFT holds as they are. r²SCAN+rVV10 in our DFT code (PAW, 480 eV, dipole correction) relaxed up to 6 Å on each side of the interface, and the same atoms of each slab alone, for up to three pairs of endings. The values are those of the pair with the highest work of separation less the cost of its two cuts, which is the potential's less what the bare slabs gain in DFT. Band edges are those of the unstrained bulk crystals in HSE06, plus any spin–orbit shift from r²SCAN in VASP, lined up by the atoms' potentials in each slab's middle, and followed to the interface along any field there.", "check_against_measurements": {"summary": "The barriers were compared with published measurements on 249 pairs, whatever face was measured and with a pair's two barriers related by its measured gap, and were 0.45 eV off for electrons and 0.53 for holes (root mean square), with the largest misses on wide gaps. Their differences between two substrates under one metal beat predicting none, though for electrons only narrowly without the gaps of over 5 eV, but those between two metals on one substrate didn't: they were 0.44 eV off against 0.38, though 70% of those measured at 0.2 eV or more had the right sign. The works were compared with those of 62 pairs, mostly from liquid drops on ceramics or glass and then raised by 28% (the median by which the solid metals' calculated surface energies exceed their liquids' measured surface tensions), and were 0.76 J/m² too high on average, most of all on nitrides, SiC and diamond, and their differences were worse than predicting none (1.04 against 0.54 J/m²). The dipole is unchecked. Where two metals' barriers were calculated to differ by 0.65 eV or more, the measured difference was typically a third of that, so a ranking of metals is the calculation's, and may not hold in real contacts. The 25 electron barriers that were calculated at 0.6 eV or less, with 1.5 eV or more for holes, were 0.5 eV too low on average. About a fifth of the library was added after this comparison: most of its magnets, ordered alloys and semimetals, every crystal of over 24 atoms, and those with Pr, Nd or a noble gas. Eleven electron barriers with those metals, seven of them Cr's, were then 0.77 eV off, or 0.43 without Cr on BN, which was 2.2 eV too low. Three more were stopped unfinished.", "properties": {"electron barrier": {"bar": "missed, with an error in a change of substrate of 0.63 eV, against a bar of 0.40 and 1.31 for predicting no change", "least_change_taken_as_resolved": "0.65 eV"}, "hole barrier": {"bar": "missed, with an error in a change of substrate of 0.80 eV, against a bar of 0.40 and 1.71 for predicting no change", "least_change_taken_as_resolved": "0.8 eV"}}, "failed": {"a barrier's change between two metals on one substrate": "an error of 0.44 eV, against a bar of 0.40 and 0.38 for predicting no change", "work of separation": "an error in a change of 1.04 J/m², against a bar of 0.45 and 0.54 for predicting no change"}}, "known_limit": "Against measurements of liquid metals on crystals with a gap, this method's works of separation did worse than predicting no change. They are those of ideal, clean faces, and can be many times the measured ones, above all on diamond, SiC and nitrides.", "warnings": ["Under this face, Ga₂AsP's ordered cell has planes with unlike shares of As and P, where a random alloy's are alike. So its bare levels and the values belong to this ordering and ending, and needn't be the alloy's.", "Ga₂AsP is a small ordered cell, which stands for a crystal whose mixed atoms are usually disordered. Its gap and band edges may differ from a random one's by a few tenths of an eV.", "Nothing tests how far the two crystals would react in time, or whether this interface could be grown. Other faces, endings or oxygen contents can give very different values."], "substrate": {"formula": "Ga2AsP", "space_group": "P-4m2", "lattice_lengths_A": [3.912, 3.912, 5.561], "face": "(100)", "cells_in_the_ending": 1, "outer_planes_before_relaxing": "GaP, GaAs at 2.0 Å", "on_the_relaxed_bare_face": "each element's outermost atom lies at a depth of 0.0 Å for P, 0.5 Å for Ga and 2.1 Å for As", "hse06_gap_eV": 1.76, "r2scan_rvv10_gap_without_spin_orbit_coupling_eV": 1.45, "spin_orbit_coupling_included": true, "bare_ionisation_energy_eV": 5.4, "bare_electron_affinity_eV": 3.64}, "film": {"formula": "ThTe", "space_group": "Pm-3m", "lattice_lengths_A": [3.852, 3.852, 3.852], "face": "(110)", "cells_in_the_ending": 1, "outer_planes_before_relaxing": "ThTe, ThTe at 2.7 Å", "on_the_relaxed_bare_face": "each element's outermost atom lies at a depth of 0.0 Å for Te and 0.3 Å for Th", "note": "The lattice lengths are the unstrained crystal's, and the bare levels the strained film's.", "bare_work_function_eV": 2.65}, "fit": "1 cell of ThTe(110) on 1 of Ga₂AsP(100), with [001] along [010], in 21.8 Å² and 34 atoms; the film is strained by +2.1% and +1.6% in the plane and −1.5% along its normal", "values": {"electron_barrier_eV": 0.95, "hole_barrier_eV": 0.81, "work_of_separation_J_per_m2": 1.84, "shortest_distance_across_A": 2.92, "interface_dipole_eV": -1.94}, "standard_errors": {}, "definitions": {"electron_barrier_eV": "The substrate's conduction edge less the Fermi level.", "hole_barrier_eV": "The Fermi level less the substrate's valence edge.", "work_of_separation_J_per_m2": "The energy to part the interface into two relaxed slabs, with the film still strained.", "shortest_distance_across_A": "The shortest distance between an atom of the substrate and one of the film.", "interface_dipole_eV": "How far joining raises the film's levels against the substrate's, from where a common vacuum level puts them."}, "search": ["the learned potential PET-MAD, with D3's dispersion, relaxed 32 placings of 2 pairs of endings, and has a work of separation of 1.48 J/m² for this one", "Ga₂AsP ends, before relaxing and in one cell of its face, in GaP, GaAs at 2.0 Å", "ThTe ends, before relaxing and in one cell of its face, in ThTe, ThTe at 2.7 Å", "Ga₂AsP's indices are on its ordered cell's axes, and its (100) is the (110) face of its parent zincblende"], "other_endings": ["in the same DFT with Ga₂AsP ending in GaAs, GaP at 2.0 Å, which ranks 0.12 J/m² behind: electron barrier 0.93 eV, hole barrier 0.83 eV, dipole −1.90 eV and work of separation 1.71 J/m², with a bare ionisation energy of 5.38 eV for Ga₂AsP and Th–Ga nearest across (its joined cell's furthest atom, of As, moved 0.17 Å)"], "bonding": "shortest distance across 2.92 Å (Th–Ga, the film's atom first); contacts within 1.17 times their covalent radii and 0.7 Å of both atoms' shortest: Th–Ga 4.6 per nm² at 2.92 Å, Th–P 9.2 per nm² at 3.00 Å", "structure": {"cell_A": [[3.912, 0.0, 0.0], [0.0, 5.561, 0.0], [0.0, 0.0, 50.4]], "symbols": "Ga As Ga P Ga As Ga P Ga As Ga P Ga As Ga P Ga As Ga P Ga As Ga P Th Te Th Te Th Te Th Te Th Te", "substrate_atoms": 24, "positions_from_the_learned_potential_A": [[1.96, 4.55, 8.38], [0.0, 0.17, 7.65], [0.01, 1.43, 9.77], [1.96, 2.78, 9.92], [1.96, 4.15, 11.87], [0.0, 0.04, 11.81], [0.0, 1.44, 13.8], [1.96, 2.78, 13.8], [1.96, 4.12, 15.75], [0.0, 0.0, 15.75], [0.0, 1.44, 17.71], [1.96, 2.78, 17.71], [1.96, 4.12, 19.66], [0.0, 0.0, 19.66], [0.0, 1.44, 21.62], [1.96, 2.78, 21.62], [1.96, 4.12, 23.58], [0.0, 0.0, 23.58], [3.91, 1.45, 25.51], [1.95, 2.78, 25.53], [1.95, 4.1, 27.48], [3.91, 5.53, 27.45], [3.9, 1.3, 29.43], [1.95, 2.88, 29.48], [3.91, 3.05, 42.42], [1.95, 0.27, 42.75], [0.0, 0.26, 39.99], [1.96, 3.04, 39.93], [0.01, 3.04, 37.3], [1.96, 0.26, 37.3], [0.0, 0.25, 34.68], [1.96, 3.04, 34.6], [3.91, 3.0, 31.76], [1.96, 0.24, 32.09]], "relaxed_positions_A": [[1.96, 4.55, 8.38], [0.0, 0.17, 7.65], [0.01, 1.43, 9.77], [1.96, 2.78, 9.92], [1.96, 4.15, 11.87], [0.0, 0.04, 11.81], [0.0, 1.44, 13.8], [1.96, 2.78, 13.8], [1.96, 4.12, 15.75], [0.0, 0.0, 15.75], [0.0, 1.44, 17.71], [1.96, 2.78, 17.71], [1.96, 4.12, 19.66], [0.0, 0.0, 19.66], [0.0, 1.44, 21.62], [1.96, 2.78, 21.62], [1.96, 4.12, 23.58], [0.0, 0.0, 23.58], [3.91, 1.44, 25.53], [1.96, 2.78, 25.53], [1.96, 4.08, 27.52], [3.91, 5.52, 27.47], [3.91, 1.35, 29.41], [1.96, 2.89, 29.53], [3.9, 3.06, 42.45], [1.95, 0.28, 42.78], [-0.01, 0.28, 40.02], [1.95, 3.05, 39.96], [-0.0, 3.05, 37.33], [1.96, 0.27, 37.33], [-0.0, 0.3, 34.65], [1.96, 3.06, 34.63], [3.91, 3.04, 31.79], [1.96, 0.28, 32.07]], "largest_force_eV_per_A": 0.06}, "run_times": ["structure search with the learned potential PET-MAD and D3 (34 atoms): 64 s on 16 vCPUs (AMD EPYC).", "r²SCAN+rVV10 potentials and edges of a bulk crystal in our DFT code (4 atoms): 7 s on 16 vCPUs (Intel Xeon).", "HSE06 band edges of a bulk crystal in our DFT code (4 atoms): 6 s on 16 vCPUs (AMD EPYC).", "r²SCAN+rVV10 relaxation of a slab in our DFT code, 5 runs (10 to 34 atoms): 17 to 259 s each on 16 vCPUs (AMD EPYC, Intel Xeon).", "r²SCAN+rVV10 single point of a slab in our DFT code, 5 runs (10 to 34 atoms): 24 to 100 s each on 16 vCPUs (AMD EPYC, Intel Xeon)."]}